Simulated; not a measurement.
{"formula": "Ta4Pt2C", "space_group": "Fd-3m", "property": "orbital make-up of the electronic states", "method": {"name": "r²SCAN, with Löwdin's projections of the states", "program": "our DFT code", "known_error": "In our tests on 61 crystals, our DFT code and VASP agreed within 0.05 eV on a centre and 1 point on a share nine times in ten, but another choice of orbitals often changes a share by 10 to 60% of itself, and typically moves a centre by 0.1 eV, or by 0.3 for an early metal's d and 0.7 for a metal's p."}, "notes": ["Our DFT code projects the states on free atoms' orbitals, made orthogonal by Löwdin's method, and our own script averages over energy, so counts and shares are approximate.", "A shell's centre is the mean energy of the middle 80% of its filled states, over all its element's atoms, and its marks are the means around their 10% and 90% points. Its count includes its share of the bonds, so a formally empty shell has one too.", "Energies are from the Fermi level, and states are counted down to −12 eV, or −17 for Ta 5d and C 2p. A shell may have gaps between its marks, so its centre is a mean and needn't be a level. Weight in a distant band can pull a mark far out, and the centre too.", "Densities of states are of both spins, and are converged to about 5%, except beside narrow peaks and in dips. Those at the Fermi level are averaged over about 0.1 eV, so beside a steep edge they take in its tail.", "The rest of the states lies in shells that aren't named, such as most elements' outer s, or in no orbital, as between the atoms. Most metals' empty p shells aren't projected on, so their neighbours' counts and shares take in part of that weight.", "These states are calculated without spin–orbit coupling, which would split Pt 5d and Ta 5d."], "structure": {"origin_choice": 2, "cell": {"a": 12.004}, "sites": [["Ta", "16c", 0, 0, 0], ["Ta", "48f", 0.4466, 0.125, 0.125], ["Pt", "32e", 0.2101, 0.2101, 0.2101], ["C", "16d", 0.5, 0.5, 0.5]], "relaxed_in": "r²SCAN", "starting_structure": "a guess, made by putting other elements into another crystal's structure, and relaxing or resizing it with learned potentials"}, "values": {"filled_shells": {"Ta 5d": {"electrons_per_atom": 3.9, "centre_eV": -2.87, "lower_mark_eV": -6.4, "upper_mark_eV": -0.3}, "Pt 5d": {"electrons_per_atom": 8.8, "centre_eV": -4.44, "lower_mark_eV": -6.2, "upper_mark_eV": -2.0}, "C 2p": {"electrons_per_atom": 3.4, "centre_eV": -4.43, "lower_mark_eV": -6.6, "upper_mark_eV": -2.6}}, "states_at_the_fermi_level_per_eV_per_atom": 0.65, "mean_states_per_eV_per_atom_in_ranges_from_the_fermi_level": {"−1.5 to 0 eV": 0.7, "−0.3 to 0 eV": 1.04, "0 to 0.3 eV": 0.41, "0 to 1.5 eV": 0.43}, "shares_at_the_fermi_level_percent": {"Ta 5d": 76, "Pt 5d": 16, "C 2p": 1, "the rest": 7}, "states_at_the_fermi_level_per_eV_per_atom_of_its_element": {"Ta 5d": 0.86, "Pt 5d": 0.35, "C 2p": 0.06}}, "ground_state": {"method": "r²SCAN", "program": "our DFT code", "energy_above_hull_meV_per_atom": 30, "magnetic_order": "none"}, "notes_on_the_results": {"notes": ["Within 1.5 eV of the Fermi level the density of states, per eV and atom and averaged over about 0.1 eV, is highest (1.13) at −0.20 eV. It stays above half of that from −0.93 to +0.03 eV. Within 1.5 eV of the Fermi level it is lowest (0.33) at +0.70 eV."]}, "run_times": {"this_property": ["Our DFT code, r²SCAN single point with density of states (28 atoms, 5×5×5 k-mesh, 10×10×10 k-mesh for the density of states): 39 s on 16 vCPUs (Intel Xeon)."]}}